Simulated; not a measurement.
{"formula": "FrPrSe4", "space_group": "P4/nbm", "property": "effective masses", "method": {"name": "r²SCAN+rVV10 without spin–orbit coupling or phonons, as the bare bands' conductivity masses, averaged over each edge's carriers at 300 K", "program": "Our DFT code and BoltzTraP2 26.3.1", "known_error": "We have no test with 4f electrons in the core, and in our tests against HSE06 with spin–orbit coupling, r²SCAN's mean masses were 8% off for the electrons of 12 semiconductors and 13% off for the holes of nine, which were mostly too light."}, "notes": ["A carrier's mass is the harmonic mean over directions.", "The distance to the next band is the least at one k-point, among the states within 0.1 eV of the edge.", "Real 4f levels, which are left out, can lie within the gap, and then take the place of a band edge.", "Values are capped at 50 mₑ. A heavier mass is only rough, and the interpolation's noise can make it far too light.", "Coordinates of k are in the reciprocal axes of the conventional cell.", "The remaining notes are on the crystal's structure and ground state.", "Nearly all the compounds of Fr from which the hull is built are copies of like elements' compounds, so a missing competing phase is likelier than usual.", "Pr is calculated as trivalent, with its 4f electrons held in the core, so their moment and levels are left out. Its PAW file is pslibrary's, regenerated with an added f projector that was set by agreement with VASP.", "The ground state's values with spin–orbit coupling are our DFT code's without it, plus the changes that VASP finds in r²SCAN, since our DFT code can't add it with our PAW files that hold 4f electrons in the core."], "caution": "The crystal's structure or ground state is in some doubt; see the notes after the results.", "structure": {"origin_choice": 2, "cell": {"a": 6.421, "c": 9.175}, "sites": [["Fr", "2a", 0.25, 0.25, 0], ["Pr", "2b", 0.25, 0.25, 0.5], ["Se", "8m", 0.1181, 0.8819, 0.3055]], "relaxed_in": "r²SCAN+rVV10", "starting_structure": "a guess, made by putting other elements into another crystal's structure, with its cell estimated from like compounds, by learned potentials and a fit to DFT's volumes"}, "values": {"electron_mass_mₑ": 0.48, "electron_masses_by_direction_mₑ": {"in the ab plane": 0.35, "along c": 1.9}, "electron_density_of_states_mass_mₑ": 1.6, "effective_density_of_conduction_states_at_300_K_per_cm3": 5.2e+19, "conduction_bottom_at": "near k = (0.29, 0.29, 0)", "distance_to_the_next_conduction_band_eV": 0.36, "hole_mass_mₑ": 0.48, "hole_masses_by_direction_mₑ": {"in the ab plane": 0.32, "along c": "over 50"}, "hole_density_of_states_mass_mₑ": 1.2, "effective_density_of_valence_states_at_300_K_per_cm3": 3.2e+19, "valence_top_at": "Γ", "distance_to_the_next_valence_band_eV": 0.66}, "ground_state": {"method": "r²SCAN+rVV10", "program": "our DFT code", "energy_above_hull_meV_per_atom": 0, "magnetic_order_without_4f_moments": "none"}, "notes_on_the_results": {"notes": ["Holes, whose edge lies at Γ: 0.32 mₑ in the ab plane and 290 along c, with a harmonic mean of 0.48. Their density-of-states mass, with all bands and valleys, is 1.18 mₑ. At the edge's own wavevector, the next band lies 0.77 eV lower. Among the states within 0.1 eV of the edge, that vertical distance falls to about 0.66 eV.", "The remaining notes are on the crystal's structure and ground state.", "At its size, the gap in r²SCAN+rVV10 is typically 20 to 40% too narrow, by our tests, and can be under half the real one."]}, "run_times": {"this_property": ["Our DFT code, r²SCAN+rVV10 single point with band energies, 2 runs (12 atoms, 64 k-points): 59 s (bands at 24 k-points) and 63 s (bands at 1 k-point) on 4 vCPUs (Intel Xeon).", "Our DFT code, r²SCAN+rVV10 single point with band energies, 5 runs (12 atoms, 64 k-points): from 25 s to 48 s (both of those: bands at 320 k-points) on 16 vCPUs, summing to 2.8 min.", "BoltzTraP2, band interpolation and Boltzmann transport (12 atoms, 5 bands, 623 irreducible k-points): 11 s on 4 vCPUs (Intel Xeon).", "Together these used 54 vCPU-minutes."]}}